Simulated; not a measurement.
{"formula": "GdRhPt", "space_group": "Imma", "property": "plasma frequency and Fermi velocity", "method": {"name": "r²SCAN", "program": "The DFT code and BoltzTraP2 26.3.1", "known_error": "In our tests on 28 metals, its plasma frequencies missed the measured ones by 13% in the median and were mostly too high, most of all in the magnets Fe and FeSn, at 1.7 and 2.6 times the measured."}, "notes": ["BoltzTraP2 interpolated the bands from 1963 irreducible k-points. The sums over the Fermi surface are at 300 K, without spin–orbit coupling. The plasma frequency is Drude's, unscreened. All electrons are taken to have one mean free path λ, which isn't calculated. Correlations that make electrons heavier are left out.", "These are the figures of the magnetic order that is given, and can change much with that order.", "The remaining notes are on the crystal's structure and ground state.", "r²SCAN can choose the wrong magnetic order in a metal."], "values": {"plasma_frequency_eV": 4.0, "rms_fermi_velocity_1e5_m_per_s": 3.79, "resistivity_times_mean_free_path_1e-16_ohm_m2": 12.8, "lowest_plasma_frequency_eV": 3.86, "highest_plasma_frequency_eV": 4.21, "resistivity_times_mean_free_path_along_best_axis_1e-16_ohm_m2": 12.3, "resistivity_times_mean_free_path_along_worst_axis_1e-16_ohm_m2": 13.3, "spin_polarisation_of_current_percent": 4}, "structure": {"cell": {"a": 5.371, "b": 5.368, "c": 7.607}, "sites": [["Gd", "4e", 0, 0.25, 0.6261], ["Rh", "4a", 0, 0, 0], ["Pt", "4c", 0.25, 0.25, 0.25]], "relaxed_in": "r²SCAN", "starting_structure": "a guess, made by putting other elements into another crystal's structure, and relaxing or resizing it with learned potentials"}, "ground_state": {"method": "r²SCAN", "program": "dft", "energy_above_hull_meV_per_atom": 1, "magnetic_order": "ferromagnetic"}, "notes_on_the_results": {"notes": ["The plasma frequency is 4.21 eV along a, 3.91 along c and 3.86 along b, with a root mean square of 4.00.", "The resistivity times λ is 12.3 × 10⁻¹⁶ Ω m² along a, 12.9 along b and 13.3 along c, with a harmonic mean of 12.8.", "The mean plasma frequency is 2.89 eV for the majority spin and 2.77 eV for the minority spin, which add in squares. In these sums the two spins have 0.46 and 0.32 states per eV and atom, with root-mean-square velocities of 3.55 and 4.12 × 10⁵ m/s. With one relaxation time, the current's spin polarisation is 4%, in favour of the majority spin."]}, "run_times": {"this_property": ["r²SCAN single point with band energies, 11 runs (6 atoms, 10×10×10 k-mesh, spin-polarised): from 17 s (bands at 125 k-points) to 42 s (bands at 320 k-points) on 16 vCPUs (Intel Xeon), summing to 5.1 min.", "BoltzTraP2, band interpolation and Boltzmann transport, 4 runs (6 atoms): from 8 s (11 bands, 125 irreducible k-points) to 24 s (11 bands, 1,963 irreducible k-points) on 4 vCPUs (Intel Xeon), summing to 50 s.", "Together these used 85 vCPU-minutes."]}}